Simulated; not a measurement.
{"series": "Wet etching by water, helped by H₃PO₄, with 3 further water molecules: Si–SiH₃, with OH or F on the centre", "what_changes": "the number of F groups on the centre", "about": "These values are gathered from the members' own records, and the series may have further members that aren't given here. A pair of members is compared in the methods that have both. The methods disagree on it if two put it in opposite orders, each by more than any stated margin, and it's otherwise too close to tell if one is within that margin. Signs are counted likewise. A percentage is null where the mean size is within the margin. Agreement between methods doesn't show that they're right.", "quantities": [{"quantity": "the free-energy barrier at 25 °C, in kJ/mol, as the largest rise from the separate reactants, their complex or an intermediate", "methods_and_checks": ["Each cluster is a free molecule, whose name gives the bond that breaks after a dash, or as atoms 1 and 2 of its SMILES, and one step's rate isn't a film's etch rate. The functionals' values are def2-TZVPD single points by PySCF 2.15.1, in SMD water unless another continuum is named, on B3LYP-D4's structures, which a learned potential proposed, and with B3LYP-D4's vibrations. Any CCSD(T) is Psi4 1.11's DLPNO, with MP2's correction to the basis limit and ωB97M-V's solvation. The separate reactants are the cluster alone, and the etchant with its waters, each at 1 mol/L but for water, which is pure. Every method's barrier is along the path whose top is the lowest found by ωB97M-V, though it may start from a minimum beside that path, and every method's highest free energy is on that same path, which needn't be the lowest by the other methods. These calculations missed their check against measurements. ωB97M-V's barriers are 13 kJ/mol (17%) off on average for molecules in water, and order 49 of 53 clearly different pairs rightly, but its differences are about as far off as the measured ones are large. Against films' etch rates it's 27 kJ/mol (30%) off for Si, Ge and their compounds, and 44 (54%) too low for metals' oxides. It orders only 24 of 35 clear pairs of films rightly, and wrongly makes nitride faster than silica in dilute HF, and Ge slower than Si in H₂O₂.", "Water's own path also runs in such a bath, so a barrier above water's doesn't mean that this etchant slows the step."], "members": [{"member": "Si(OH)₃–SiH₃", "note": "Associative.", "ωB97M-V": 100.8, "PBE0-D3(BJ)": 97.7, "r²SCAN-D4": 95.1, "LC-ωPBE-D3(BJ)": 114.3, "ωB97M-V in C-PCM": 104.3}, {"member": "SiF₃–SiH₃", "note": "Associative.", "ωB97M-V": 118.5, "PBE0-D3(BJ)": 114.8, "r²SCAN-D4": 105.2, "LC-ωPBE-D3(BJ)": 130.4, "ωB97M-V in C-PCM": 130.7}], "agreement": {"margin": 4.0, "all methods": {"on_each_member's_sign": {"agree": 2, "disagree": 0}, "on_each_pair's_order": {"agree": 1, "disagree": 0}}, "PBE0-D3(BJ) against ωB97M-V": {"on_each_member's_sign": {"agree": 2, "disagree": 0}, "on_each_pair's_order": {"agree": 1, "disagree": 0}, "mean_difference": -3.4, "mean_absolute_difference_as_percent_of_the_mean_size": 3.1, "mean_absolute_difference_in_changes_between_members_as_percent_of_their_mean_size": 3.4}, "r²SCAN-D4 against ωB97M-V": {"on_each_member's_sign": {"agree": 2, "disagree": 0}, "on_each_pair's_order": {"agree": 1, "disagree": 0}, "mean_difference": -9.5, "mean_absolute_difference_as_percent_of_the_mean_size": 8.7, "mean_absolute_difference_in_changes_between_members_as_percent_of_their_mean_size": 42.9}, "LC-ωPBE-D3(BJ) against ωB97M-V": {"on_each_member's_sign": {"agree": 2, "disagree": 0}, "on_each_pair's_order": {"agree": 1, "disagree": 0}, "mean_difference": 12.7, "mean_absolute_difference_as_percent_of_the_mean_size": 11.6, "mean_absolute_difference_in_changes_between_members_as_percent_of_their_mean_size": 9.0}, "ωB97M-V in C-PCM against ωB97M-V": {"on_each_member's_sign": {"agree": 2, "disagree": 0}, "on_each_pair's_order": {"agree": 1, "disagree": 0}, "mean_difference": 7.85, "mean_absolute_difference_as_percent_of_the_mean_size": 7.2, "mean_absolute_difference_in_changes_between_members_as_percent_of_their_mean_size": 49.2}}}, {"quantity": "the path's highest free energy above the separate reactants at 25 °C, in kJ/mol", "methods_and_checks": ["Each cluster is a free molecule, whose name gives the bond that breaks after a dash, or as atoms 1 and 2 of its SMILES, and one step's rate isn't a film's etch rate. The functionals' values are def2-TZVPD single points by PySCF 2.15.1, in SMD water unless another continuum is named, on B3LYP-D4's structures, which a learned potential proposed, and with B3LYP-D4's vibrations. Any CCSD(T) is Psi4 1.11's DLPNO, with MP2's correction to the basis limit and ωB97M-V's solvation. The separate reactants are the cluster alone, and the etchant with its waters, each at 1 mol/L but for water, which is pure. Every method's barrier is along the path whose top is the lowest found by ωB97M-V, though it may start from a minimum beside that path, and every method's highest free energy is on that same path, which needn't be the lowest by the other methods. These calculations missed their check against measurements. ωB97M-V's barriers are 13 kJ/mol (17%) off on average for molecules in water, and order 49 of 53 clearly different pairs rightly, but its differences are about as far off as the measured ones are large. Against films' etch rates it's 27 kJ/mol (30%) off for Si, Ge and their compounds, and 44 (54%) too low for metals' oxides. It orders only 24 of 35 clear pairs of films rightly, and wrongly makes nitride faster than silica in dilute HF, and Ge slower than Si in H₂O₂.", "Water's own path also runs in such a bath, so a barrier above water's doesn't mean that this etchant slows the step."], "members": [{"member": "Si(OH)₃–SiH₃", "ωB97M-V": 100.8, "PBE0-D3(BJ)": 97.7, "r²SCAN-D4": 95.1, "LC-ωPBE-D3(BJ)": 114.3, "ωB97M-V in C-PCM": 104.3}, {"member": "SiF₃–SiH₃", "ωB97M-V": 118.5, "PBE0-D3(BJ)": 114.8, "r²SCAN-D4": 105.2, "LC-ωPBE-D3(BJ)": 130.4, "ωB97M-V in C-PCM": 130.7}], "agreement": {"margin": 4.0, "all methods": {"on_each_member's_sign": {"agree": 2, "disagree": 0}, "on_each_pair's_order": {"agree": 1, "disagree": 0}}, "PBE0-D3(BJ) against ωB97M-V": {"on_each_member's_sign": {"agree": 2, "disagree": 0}, "on_each_pair's_order": {"agree": 1, "disagree": 0}, "mean_difference": -3.4, "mean_absolute_difference_as_percent_of_the_mean_size": 3.1, "mean_absolute_difference_in_changes_between_members_as_percent_of_their_mean_size": 3.4}, "r²SCAN-D4 against ωB97M-V": {"on_each_member's_sign": {"agree": 2, "disagree": 0}, "on_each_pair's_order": {"agree": 1, "disagree": 0}, "mean_difference": -9.5, "mean_absolute_difference_as_percent_of_the_mean_size": 8.7, "mean_absolute_difference_in_changes_between_members_as_percent_of_their_mean_size": 42.9}, "LC-ωPBE-D3(BJ) against ωB97M-V": {"on_each_member's_sign": {"agree": 2, "disagree": 0}, "on_each_pair's_order": {"agree": 1, "disagree": 0}, "mean_difference": 12.7, "mean_absolute_difference_as_percent_of_the_mean_size": 11.6, "mean_absolute_difference_in_changes_between_members_as_percent_of_their_mean_size": 9.0}, "ωB97M-V in C-PCM against ωB97M-V": {"on_each_member's_sign": {"agree": 2, "disagree": 0}, "on_each_pair's_order": {"agree": 1, "disagree": 0}, "mean_difference": 7.85, "mean_absolute_difference_as_percent_of_the_mean_size": 7.2, "mean_absolute_difference_in_changes_between_members_as_percent_of_their_mean_size": 49.2}}}]}